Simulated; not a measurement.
{"formula": "TaNi2", "space_group": "I4/mmm", "property": "plasma frequency and Fermi velocity", "method": {"name": "r²SCAN", "program": "The DFT code and BoltzTraP2 26.3.1", "known_error": "In our tests on 28 metals, its plasma frequencies missed the measured ones by 13% in the median and were mostly too high, most of all in the magnets Fe and FeSn, at 1.7 and 2.6 times the measured."}, "notes": ["BoltzTraP2 interpolated the bands from 787 irreducible k-points. The sums over the Fermi surface are at 300 K, without spin–orbit coupling. The plasma frequency is Drude's, unscreened. All electrons are taken to have one mean free path λ, which isn't calculated. Correlations that make electrons heavier are left out."], "structure": {"cell": {"a": 3.145, "c": 7.827}, "sites": [["Ta", "2a", 0, 0, 0], ["Ni", "4e", 0, 0, 0.3336]], "relaxed_in": "r²SCAN", "starting_structure": "a guess, made by putting other elements into a known structure and scaling its cell"}, "values": {"plasma_frequency_eV": 4.29, "rms_fermi_velocity_1e5_m_per_s": 4.82, "resistivity_times_mean_free_path_1e-16_ohm_m2": 13.4, "lowest_plasma_frequency_eV": 3.89, "highest_plasma_frequency_eV": 4.47, "resistivity_times_mean_free_path_along_best_axis_1e-16_ohm_m2": 12.3, "resistivity_times_mean_free_path_along_worst_axis_1e-16_ohm_m2": 16.3}, "ground_state": {"method": "r²SCAN", "program": "dft", "energy_above_hull_meV_per_atom": 4, "magnetic_order": "none"}, "notes_on_the_results": {"notes": ["The plasma frequency is 4.47 eV in the ab plane and 3.89 along c, with a root mean square of 4.29. On their own k-mesh, these sums have 0.39 states per eV and atom at the Fermi level.", "The resistivity times λ is 12.3 × 10⁻¹⁶ Ω m² in the ab plane and 16.3 along c, with a harmonic mean of 13.4.", "The remaining notes are on the crystal's structure and ground state.", "The crystal's relaxation began in space group Immm with 3 atoms in the primitive cell, and ended within 0.03 Å of the higher symmetry of space group I4/mmm."]}, "run_times": {"this_property": ["r²SCAN single point with band energies, 3 runs (3 atoms, 1,125 k-points): from 16 s (bands at 320 k-points) to 36 s (bands at 787 k-points) on 4 vCPUs (Intel Xeon), summing to 79 s.", "BoltzTraP2, band interpolation and Boltzmann transport, 2 runs (3 atoms, 2 bands): 5 s (322 irreducible k-points) and 5 s (787 irreducible k-points) on 4 vCPUs (AMD EPYC).", "Together these used 5.9 vCPU-minutes."]}}